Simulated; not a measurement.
{"formula": "Mg3In4", "space_group": "Cmmm", "property": "Bader charges", "method": {"name": "r²SCAN, with Bader's analysis of the density", "program": "our DFT code", "known_error": "In our tests on over 100 crystals, our DFT code's and VASP's mean charges of an element differed by 0.01 e in the median, and by about 0.3 e at most, in perchlorates, where our DFT code's match a calculation with all the electrons."}, "notes": ["Sites are numbered by element in the order of the structure's list, and are given only where an element's atoms differ by 0.05 e or more.", "A Bader charge is not an oxidation state: in a salt it's usually smaller, and in an alloy it also counts how the atoms share the space.", "Our own script averages the atoms' charges, and gives any maximum of the density on a bond between two like atoms of a non-metal or metalloid to those atoms.", "Electrons between the atoms, as in an electride, count as an atom's unless the density has a maximum there."], "values": {"mean_charges_e": {"Mg": 1.44, "In": -1.08}, "charges_of_unlike_sites_e": {"In1": -0.72, "In2": -1.44}, "mean_basin_volumes_Å3": {"Mg": 8.0, "In": 34.7}}, "structure": {"cell": {"a": 3.284, "b": 30.878, "c": 3.211}, "sites": [["Mg", "2a", 0, 0, 0], ["Mg", "4i", 0, 0.1394, 0], ["In", "4j", 0, 0.292, 0.5], ["In", "4j", 0, 0.4302, 0.5]], "relaxed_in": "r²SCAN", "starting_structure": "a guess, made by putting other elements into another crystal's structure, and relaxing or resizing it with learned potentials"}, "ground_state": {"method": "r²SCAN", "program": "our DFT code", "energy_above_hull_meV_per_atom": 0, "magnetic_order": "none"}, "run_times": {"this_property": ["Our DFT code, r²SCAN single point with Bader charges (7 atoms, 512 k-points): 23 s on 4 vCPUs (AMD EPYC)."]}}